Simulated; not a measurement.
{"material": "R-3m YOF(0001) on F-43m BN(110)", "family": "junctions of semiconductors and insulators", "design": {"substrate": "BN F-43m", "film": "YOF", "fit": 1}, "method": "One abrupt interface between two stoichiometric slabs in vacuum, at 0 K, with the film strained to the substrate. Indices are on the axes of each space group's standard setting. Each crystal was relaxed beforehand in r²SCAN+rVV10 in VASP. The learned potential PET-MAD ranked its faces and endings, and with D3 chose the arrangement, and but for magnetic metals and some other magnets set the film's thinning and inner displacements and each slab's far face, which DFT holds as they are. r²SCAN+rVV10 in our DFT code (PAW, 480 eV, dipole correction) relaxed up to 6 Å on each side of the interface, and the same atoms of each slab alone, for up to three pairs of endings. The values are those of the pair with the highest work of separation less the cost of its two cuts, which is the potential's less what the bare slabs gain in DFT. Band edges are those of the unstrained bulk crystals in HSE06, plus any spin–orbit shift from r²SCAN in VASP, lined up by the atoms' potentials in each slab's middle, and followed to the interface along any field there.", "check_against_measurements": {"summary": "The valence offsets were compared with published measurements on 103 pairs, whatever face was measured, and the conduction offsets on 40, many of them derived from measured gaps. They were 0.91 and 0.93 eV off (root mean square). Half of the valence offsets were within 0.38 eV, but 19 missed by over 1 eV, and the worst by 3.9 eV. Sorted afterwards, those with a face that is said to be made neutral by a partly filled plane, or with a warning of a field, did no better than predicting no change, and those with a gap of over 6 eV were about 1.2 eV off. The work and the dipole are unchecked. About a fifth of the library was added after this comparison: most of its magnets, ordered alloys and semimetals, every crystal of over 24 atoms, and those with Pr, Nd or a noble gas.", "properties": {"valence offset": {"bar": "missed, with a mean error in a change of 0.92 eV, against a bar of 0.35 and 1.76 for predicting no change", "least_change_taken_as_resolved": "0.95 eV"}, "conduction offset": {"bar": "missed, with a mean error in a change of 0.70 eV, against a bar of 0.35 and 1.42 for predicting no change", "least_change_taken_as_resolved": "0.95 eV"}}}, "known_limit": "Our DFT code often warns that a k-mesh, which is shifted off Γ, lacks the crystal's symmetry. For 107 bulk crystals with that warning, the HSE06 gaps were within 0.1 eV of VASP's. Its effect on the slabs is untested.", "warnings": ["Nothing tests how far the two crystals would react in time, or whether this interface could be grown. Other faces, endings or oxygen contents can give very different values."], "substrate": {"formula": "BN", "space_group": "F-43m", "lattice_lengths_A": [3.611, 3.611, 3.611], "face": "(110)", "cells_in_the_ending": 1, "outer_planes_before_relaxing": "BN, BN at 1.3 Å, BN at 2.6 Å", "on_the_relaxed_bare_face": "each element's outermost atom lies at a depth of 0.0 Å for N and 0.2 Å for B", "hse06_gap_eV": 5.79, "r2scan_rvv10_gap_without_spin_orbit_coupling_eV": 4.96, "spin_orbit_coupling_included": false, "bare_ionisation_energy_eV": 7.96, "bare_electron_affinity_eV": 2.17}, "film": {"formula": "YOF", "space_group": "R-3m", "lattice_lengths_A": [3.786, 3.786, 18.832], "face": "(0001)", "cells_in_the_ending": 1, "outer_planes_before_relaxing": "F, Y at 1.0 Å, O at 1.6 Å", "on_the_relaxed_bare_face": "each element's outermost atom lies at a depth of 0.0 Å for F, 1.1 Å for Y and 1.8 Å for O", "note": "The lattice lengths are the unstrained crystal's, and the bare levels the strained film's.", "hse06_gap_eV": 6.66, "r2scan_rvv10_gap_without_spin_orbit_coupling_eV": 5.47, "spin_orbit_coupling_included": true, "bare_ionisation_energy_eV": 7.71, "bare_electron_affinity_eV": 1.05}, "fit": "4 cells of YOF(0001) on 5 of BN(110), with [1-210] along [001], in 46.1 Å² and 182 atoms; the film is strained by −2.7% and −4.6% in the plane and +3.9% along its normal", "values": {"valence_offset_eV": 0.19, "conduction_offset_eV": 1.05, "work_of_separation_J_per_m2": 0.29, "shortest_distance_across_A": 2.77, "interface_dipole_eV": -0.07, "alignment": "staggered (type II), with the lower conduction edge in BN and the higher valence edge in YOF"}, "standard_errors": {}, "definitions": {"valence_offset_eV": "The film's valence edge less the substrate's.", "conduction_offset_eV": "The film's conduction edge less the substrate's.", "work_of_separation_J_per_m2": "The energy to part the interface into two relaxed slabs, with the film still strained.", "shortest_distance_across_A": "The shortest distance between an atom of the substrate and one of the film.", "interface_dipole_eV": "How far joining raises the film's levels against the substrate's, from where a common vacuum level puts them."}, "search": ["the learned potential PET-MAD, with D3's dispersion, relaxed 32 placings, and has a work of separation of 0.35 J/m² for this one", "BN ends, before relaxing and in one cell of its face, in BN, BN at 1.3 Å, BN at 2.6 Å", "YOF ends, before relaxing and in one cell of its face, in F, Y at 1.0 Å, O at 1.6 Å"], "other_endings": [], "bonding": "shortest distance across 2.77 Å (F–B, the film's atom first); contacts within 1.17 times their covalent radii and 0.7 Å of both atoms' shortest: none", "structure": {"cell_A": [[0.0, 3.611, 0.0], [-12.765, 0.0, 0.0], [0.0, 0.0, 48.0]], "symbols": "B N B N B N B N B N B N B N B N B N B N B N B N B N B N B N B N B N B N B N B N B N B N B N B N B N B N B N B N B N B N B N B N B N B N B N B N B N B N B N B N B N B N B N B N B N B N B N B N B N B N B N B N B N B N B N F Y O O Y F F Y O O Y F F Y O O Y F F Y O O Y F F Y O O Y F F Y O O Y F F Y O O Y F F Y O O Y F F Y O O Y F F Y O O Y F F Y O O Y F F Y O O Y F", "substrate_atoms": 110, "positions_from_the_learned_potential_A": [[-10.21, 3.42, 7.48], [-8.94, 2.76, 7.26], [-8.94, 1.8, 8.49], [-10.21, 0.92, 8.5], [-10.21, 3.61, 9.83], [-8.94, 2.71, 9.81], [-8.94, 1.81, 11.08], [-10.21, 0.9, 11.08], [-10.21, 3.61, 12.36], [-8.94, 2.71, 12.36], [-8.94, 1.81, 13.63], [-10.21, 0.9, 13.63], [-10.21, 0.0, 14.91], [-8.94, 2.71, 14.91], [-8.94, 1.81, 16.19], [-10.21, 0.9, 16.19], [-10.21, 3.61, 17.43], [-8.94, 2.71, 17.45], [-8.93, 1.8, 18.77], [-10.21, 0.92, 18.76], [-10.21, 3.42, 19.77], [-8.93, 2.77, 19.97], [-7.66, 3.42, 7.48], [-6.38, 2.76, 7.26], [-6.38, 1.8, 8.49], [-7.66, 0.92, 8.5], [-7.66, 3.61, 9.83], [-6.38, 2.71, 9.81], [-6.38, 1.81, 11.08], [-7.66, 0.9, 11.08], [-7.66, 3.61, 12.36], [-6.38, 2.71, 12.36], [-6.38, 1.81, 13.63], [-7.66, 0.9, 13.63], [-7.66, 0.0, 14.91], [-6.38, 2.71, 14.91], [-6.38, 1.81, 16.19], [-7.66, 0.9, 16.19], [-7.66, 3.61, 17.43], [-6.38, 2.71, 17.45], [-6.38, 1.8, 18.76], [-7.66, 0.92, 18.75], [-7.66, 3.42, 19.77], [-6.39, 2.75, 19.99], [-5.11, 3.42, 7.48], [-3.83, 2.76, 7.26], [-3.83, 1.8, 8.49], [-5.11, 0.92, 8.5], [-5.11, 3.61, 9.83], [-3.83, 2.71, 9.81], [-3.83, 1.81, 11.08], [-5.11, 0.9, 11.08], [-5.11, 3.61, 12.36], [-3.83, 2.71, 12.36], [-3.83, 1.81, 13.63], [-5.11, 0.9, 13.63], [-5.11, 0.0, 14.91], [-3.83, 2.71, 14.91], [-3.83, 1.81, 16.19], [-5.11, 0.9, 16.19], [-5.11, 3.61, 17.44], [-3.83, 2.71, 17.46], [-3.83, 1.8, 18.78], [-5.11, 0.92, 18.76], [-5.11, 3.42, 19.78], [-3.84, 2.78, 20.0], [-2.55, 3.42, 7.48], [-1.28, 2.76, 7.26], [-1.28, 1.8, 8.49], [-2.55, 0.92, 8.5], [-2.55, 3.61, 9.83], [-1.28, 2.71, 9.81], [-1.28, 1.81, 11.08], [-2.55, 0.9, 11.08], [-2.55, 3.61, 12.36], [-1.28, 2.71, 12.36], [-1.28, 1.81, 13.63], [-2.55, 0.9, 13.63], [-2.55, 0.0, 14.91], [-1.28, 2.71, 14.91], [-1.28, 1.81, 16.19], [-2.55, 0.9, 16.19], [-2.55, 3.61, 17.44], [-1.28, 2.71, 17.46], [-1.27, 1.8, 18.78], [-2.55, 0.92, 18.77], [-2.55, 3.42, 19.79], [-1.27, 2.76, 20.02], [-0.0, 3.42, 7.48], [-11.49, 2.76, 7.26], [-11.49, 1.8, 8.49], [-0.0, 0.92, 8.5], [-12.76, 3.61, 9.83], [-11.49, 2.71, 9.81], [-11.49, 1.81, 11.08], [-12.77, 0.9, 11.08], [0.0, 3.61, 12.36], [-11.49, 2.71, 12.36], [-11.49, 1.81, 13.63], [-12.77, 0.9, 13.63], [-12.77, 0.0, 14.91], [-11.49, 2.71, 14.91], [-11.49, 1.81, 16.19], [0.0, 0.9, 16.19], [-0.0, 3.61, 17.44], [-11.49, 2.71, 17.46], [-11.49, 1.8, 18.77], [-12.76, 0.92, 18.78], [-12.76, 3.43, 19.81], [-11.48, 2.76, 20.0], [-10.25, 0.24, 40.74], [-9.2, 2.04, 39.6], [-11.31, 2.04, 38.97], [-9.22, 2.04, 37.28], [-8.14, 0.24, 36.66], [-10.27, 0.24, 35.55], [-8.15, 0.23, 34.18], [-10.28, 0.24, 33.08], [-9.2, 2.04, 32.46], [-10.29, 0.23, 30.74], [-9.21, 2.04, 30.13], [-11.33, 2.04, 29.03], [-9.24, 2.04, 27.63], [-8.17, 0.24, 26.52], [-10.29, 0.24, 25.9], [-8.17, 0.23, 24.21], [-10.3, 0.23, 23.61], [-9.25, 2.01, 22.54], [-7.06, 2.04, 40.74], [-6.01, 0.23, 39.6], [-8.12, 0.23, 38.97], [-6.02, 0.23, 37.28], [-4.95, 2.04, 36.66], [-7.08, 2.04, 35.55], [-4.96, 2.04, 34.18], [-7.09, 2.04, 33.08], [-6.01, 0.24, 32.46], [-7.09, 2.04, 30.74], [-6.02, 0.24, 30.13], [-8.14, 0.24, 29.03], [-6.04, 0.24, 27.63], [-4.98, 2.04, 26.53], [-7.09, 2.04, 25.91], [-5.0, 2.04, 24.23], [-7.1, 2.05, 23.58], [-6.02, 0.27, 22.47], [-3.87, 0.24, 40.74], [-2.82, 2.04, 39.6], [-4.93, 2.04, 38.97], [-2.83, 2.04, 37.28], [-1.75, 0.24, 36.66], [-3.88, 0.24, 35.55], [-1.77, 0.23, 34.18], [-3.9, 0.24, 33.08], [-2.82, 2.04, 32.46], [-3.9, 0.23, 30.74], [-2.83, 2.04, 30.13], [-4.95, 2.04, 29.03], [-2.85, 2.04, 27.63], [-1.78, 0.24, 26.52], [-3.9, 0.24, 25.91], [-1.78, 0.24, 24.21], [-3.91, 0.23, 23.61], [-2.87, 2.01, 22.52], [-0.68, 2.04, 40.74], [-12.39, 0.23, 39.6], [-1.74, 0.23, 38.97], [-12.41, 0.23, 37.28], [-11.33, 2.04, 36.66], [-0.69, 2.04, 35.55], [-11.35, 2.04, 34.18], [-0.7, 2.04, 33.08], [-12.39, 0.24, 32.46], [-0.71, 2.04, 30.74], [-12.4, 0.24, 30.13], [-1.76, 0.24, 29.03], [-12.42, 0.24, 27.63], [-11.37, 2.04, 26.52], [-0.71, 2.04, 25.91], [-11.4, 2.04, 24.2], [-0.73, 2.05, 23.55], [-12.45, 0.28, 22.4]], "relaxed_positions_A": [[-10.21, 3.42, 7.48], [-8.94, 2.76, 7.26], [-8.94, 1.8, 8.49], [-10.21, 0.92, 8.5], [-10.21, 3.61, 9.83], [-8.94, 2.71, 9.81], [-8.94, 1.81, 11.08], [-10.21, 0.9, 11.08], [-10.21, 3.61, 12.36], [-8.94, 2.71, 12.36], [-8.94, 1.81, 13.63], [-10.21, 0.9, 13.63], [-10.21, 0.0, 14.91], [-8.94, 2.71, 14.91], [-8.94, 1.81, 16.19], [-10.21, 0.9, 16.19], [-10.21, 3.61, 17.44], [-8.93, 2.71, 17.45], [-8.93, 1.8, 18.78], [-10.21, 0.92, 18.77], [-10.2, 3.42, 19.79], [-8.93, 2.77, 19.99], [-7.66, 3.42, 7.48], [-6.38, 2.76, 7.26], [-6.38, 1.8, 8.49], [-7.66, 0.92, 8.5], [-7.66, 3.61, 9.83], [-6.38, 2.71, 9.81], [-6.38, 1.81, 11.08], [-7.66, 0.9, 11.08], [-7.66, 3.61, 12.36], [-6.38, 2.71, 12.36], [-6.38, 1.81, 13.63], [-7.66, 0.9, 13.63], [-7.66, 0.0, 14.91], [-6.38, 2.71, 14.91], [-6.38, 1.81, 16.19], [-7.66, 0.9, 16.19], [-7.66, 3.61, 17.44], [-6.38, 2.71, 17.45], [-6.38, 1.8, 18.78], [-7.65, 0.92, 18.76], [-7.66, 3.43, 19.78], [-6.39, 2.76, 20.0], [-5.11, 3.42, 7.48], [-3.83, 2.76, 7.26], [-3.83, 1.8, 8.49], [-5.11, 0.92, 8.5], [-5.11, 3.61, 9.83], [-3.83, 2.71, 9.81], [-3.83, 1.81, 11.08], [-5.11, 0.9, 11.08], [-5.11, 3.61, 12.36], [-3.83, 2.71, 12.36], [-3.83, 1.81, 13.63], [-5.11, 0.9, 13.63], [-5.11, 0.0, 14.91], [-3.83, 2.71, 14.91], [-3.83, 1.81, 16.19], [-5.11, 0.9, 16.19], [-5.1, 3.61, 17.45], [-3.83, 2.71, 17.46], [-3.82, 1.8, 18.79], [-5.1, 0.92, 18.76], [-5.11, 3.43, 19.8], [-3.83, 2.77, 20.0], [-2.55, 3.42, 7.48], [-1.28, 2.76, 7.26], [-1.28, 1.8, 8.49], [-2.55, 0.92, 8.5], [-2.55, 3.61, 9.83], [-1.28, 2.71, 9.81], [-1.28, 1.81, 11.08], [-2.55, 0.9, 11.08], [-2.55, 3.61, 12.36], [-1.28, 2.71, 12.36], [-1.28, 1.81, 13.63], [-2.55, 0.9, 13.63], [-2.55, 0.0, 14.91], [-1.28, 2.71, 14.91], [-1.28, 1.81, 16.19], [-2.55, 0.9, 16.19], [-2.55, 3.6, 17.45], [-1.27, 2.71, 17.46], [-1.27, 1.8, 18.8], [-2.54, 0.92, 18.77], [-2.55, 3.43, 19.8], [-1.27, 2.77, 20.02], [-0.0, 3.42, 7.48], [-11.49, 2.76, 7.26], [-11.49, 1.8, 8.49], [-0.0, 0.92, 8.5], [-12.76, 3.61, 9.83], [-11.49, 2.71, 9.81], [-11.49, 1.81, 11.08], [-12.77, 0.9, 11.08], [0.0, 3.61, 12.36], [-11.49, 2.71, 12.36], [-11.49, 1.81, 13.63], [-12.77, 0.9, 13.63], [-12.77, 0.0, 14.91], [-11.49, 2.71, 14.91], [-11.49, 1.81, 16.19], [0.0, 0.9, 16.19], [0.01, 3.61, 17.45], [-11.49, 2.7, 17.46], [-11.48, 1.79, 18.79], [-12.76, 0.92, 18.78], [-12.75, 3.43, 19.82], [-11.47, 2.75, 20.01], [-10.26, 0.24, 40.83], [-9.21, 2.04, 39.69], [-11.32, 2.04, 39.07], [-9.22, 2.04, 37.37], [-8.14, 0.24, 36.76], [-10.27, 0.24, 35.64], [-8.16, 0.24, 34.28], [-10.28, 0.24, 33.17], [-9.21, 2.04, 32.56], [-10.29, 0.24, 30.84], [-9.21, 2.04, 30.23], [-11.34, 2.04, 29.12], [-9.24, 2.04, 27.75], [-8.18, 0.24, 26.64], [-10.29, 0.24, 26.02], [-8.18, 0.24, 24.34], [-10.31, 0.23, 23.74], [-9.27, 2.01, 22.65], [-7.07, 2.04, 40.83], [-6.02, 0.24, 39.69], [-8.13, 0.24, 39.07], [-6.03, 0.24, 37.37], [-4.95, 2.04, 36.76], [-7.08, 2.04, 35.64], [-4.97, 2.04, 34.28], [-7.09, 2.04, 33.17], [-6.02, 0.24, 32.56], [-7.1, 2.04, 30.84], [-6.02, 0.24, 30.23], [-8.15, 0.24, 29.12], [-6.05, 0.24, 27.75], [-4.99, 2.04, 26.65], [-7.1, 2.04, 26.03], [-5.0, 2.05, 24.35], [-7.11, 2.04, 23.72], [-6.03, 0.28, 22.58], [-3.88, 0.24, 40.83], [-2.83, 2.04, 39.69], [-4.94, 2.04, 39.07], [-2.84, 2.04, 37.37], [-1.76, 0.24, 36.76], [-3.89, 0.24, 35.64], [-1.78, 0.24, 34.28], [-3.9, 0.24, 33.17], [-2.83, 2.04, 32.56], [-3.91, 0.24, 30.84], [-2.83, 2.04, 30.23], [-4.96, 2.04, 29.12], [-2.86, 2.04, 27.75], [-1.79, 0.24, 26.64], [-3.91, 0.24, 26.03], [-1.8, 0.24, 24.34], [-3.92, 0.24, 23.74], [-2.87, 2.02, 22.63], [-0.69, 2.04, 40.83], [-12.4, 0.24, 39.69], [-1.75, 0.24, 39.07], [-12.41, 0.24, 37.37], [-11.34, 2.04, 36.76], [-0.7, 2.04, 35.64], [-11.35, 2.04, 34.28], [-0.71, 2.04, 33.17], [-12.4, 0.24, 32.56], [-0.72, 2.04, 30.84], [-12.41, 0.24, 30.23], [-1.76, 0.24, 29.12], [-12.43, 0.24, 27.75], [-11.38, 2.04, 26.64], [-0.72, 2.04, 26.03], [-11.4, 2.04, 24.34], [-0.74, 2.05, 23.7], [-12.46, 0.27, 22.54]], "largest_force_eV_per_A": 0.158}, "notes_on_the_results": {"warnings": ["In the slab of YOF, the elements' potentials have shifted from the bulk's by amounts that differ by 0.37 eV, and their mean places its edges."]}, "run_times": ["structure search with the learned potential PET-MAD and D3 (182 atoms): 781 s on 16 vCPUs (AMD EPYC).", "r²SCAN+rVV10 potentials and edges of a bulk crystal in our DFT code, 2 runs (2 to 6 atoms): 5 to 11 s each on 16 vCPUs (AMD EPYC).", "HSE06 band edges of a bulk crystal in our DFT code, 2 runs (2 to 6 atoms): 6 to 9 s each on 16 vCPUs (AMD EPYC).", "r²SCAN+rVV10 relaxation of a slab in our DFT code, 3 runs (72 to 182 atoms): 67 to 783 s each on 16 vCPUs (AMD EPYC, Intel Xeon).", "r²SCAN+rVV10 single point of a slab in our DFT code, 3 runs (72 to 182 atoms): 32 to 156 s each on 16 vCPUs (AMD EPYC, Intel Xeon)."]}